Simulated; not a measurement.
{"property": "nucleation of a metal on a surface: a small cluster, flat against heaped", "metal": "Ni", "atoms": 2, "substrate": "hydroxylated α-Al₂O₃(0001), with 15.3 bridging OH per nm²", "series": ["Ni clusters on hydroxylated α-Al₂O₃(0001), with 15.3 bridging OH per nm², by the number of atoms", "Clusters of 2 atoms on hydroxylated α-Al₂O₃(0001), with 15.3 bridging OH per nm², by the metal", "Clusters of 2 Ni atoms, by the substrate"], "slab": "The slab was cut from the bulk crystal, with 4 Al–O₃–Al layers, of which the lowest is held. Each outer Al was replaced by three H. Its back is bare and relaxed. Its cell has 154 atoms.", "method": "Plane-wave PAW DFT, with a dipole correction, a 2×2 k-mesh and 0.03 eV of Gaussian smearing, from which the energies are extrapolated to none. r²SCAN+rVV10 (cutoff 570 eV) chose the structures. PBEsol (510 eV) and rev-vdW-DF2 (510 eV) relaxed those again wherever they give a value, with no wider search. All are on r²SCAN+rVV10's lattice. HSE06+D3(BJ) (510 eV) gives single points on r²SCAN+rVV10's structures. In the DFT code each final energy had a search for lower electronic states with collinear spins, which doesn't try every magnetic order. There is no spin–orbit, zero-point or thermal term, and no vibrations were calculated. The free atom is in each method's lowest state, which needn't be the real atom's.", "search": "The learned potentials PET-MAD-S v1.6.0 and PET-OMat-S v1.0.0 (with D3) and a third one relaxed 406 random, grown and altered starts, some of them as deep as the lone adatom, and any that split or came within 4.3 Å of its periodic image was dropped. r²SCAN+rVV10 at 450 eV on a 1×1 k-mesh shifted off Γ began to relax 25 of their low structures, and went on with 10, of which 3 had the full settings. A potential also chose some of the relaxations' steps, but every structure here ends on DFT's own forces (at most 0.06 eV/Å, or 0.08 in the other relaxed methods). PBEsol's values for the lone adatom are from another structure, which another search had chosen, and which is 0.14 eV lower in that method. rev-vdW-DF2's values for the lone adatom are from another structure, which another search had chosen, and which is 0.21 eV lower in that method. The lone adatom was relaxed from a structure that another search had found.", "definitions": "A cluster is heaped if an atom sits on top of others, or stands over 1.2 Å above one and clearly further from the slab, so an upright one counts. Any other is called flat, and can be tilted, puckered or even three-dimensional. Either may be a saddle. One under which a bond of the slab has parted counts apart, as reacted. Reactions, alloying and defects weren't searched for. But for their difference, the energies are of the lower of flat and heaped, and a positive binding is a gain.", "known_errors": "This method missed our own marks against measurements. In r²SCAN+rVV10, dimers' binding on metals had a median error of 47% (0.09 eV; always guessing the measured median gives 34%), too strong in 6 of 14, with the right sign in 10 of 11 changes over 0.1 eV. Lone atoms' binding, nearly all on metals, had a median error of 26% (0.53 eV; always guessing the measured median gives 15%), too strong in 21 of 26, with the right sign in 48 of 62 changes over 0.1 eV. Whether the flat cluster of six is the lower gave the observed wetting in 50 of 59 pairs, and wrongly said 'wets' in 9 and 'does not wet' in 0, while guessing that metals alone are wetted gets 50. No nitride, silica or passivated face was among these. A search of twice the effort from another seed, on 25 random pairs of this sort, ended over 0.1 eV lower for 8 of 129 structures and as much higher for 1 (by at most 1.2 eV, or 11% of that one's binding against free atoms). It found 6 forms that the first hadn't, and missed 3. With a denser mesh (and a metal one layer thicker) or a wider sheet, the binding per atom of 12 clusters of four against free atoms moved by at most 0.09 eV (2%). Heaped less flat moved by at most 0.11 eV (10% of its mean size), but for one case whose new search missed the lowest heap, by 2.0 eV.", "doubts": ["Some of these results are doubtful; see the notes after them."], "energies_eV": {"heaped less flat, for the whole cluster (positive if flat is lower)": {"r²SCAN+rVV10": -0.47, "PBEsol": -0.45, "rev-vdW-DF2": -0.41, "HSE06+D3(BJ)": -0.19}, "binding per atom, against lone adatoms": {"r²SCAN+rVV10": 0.74, "PBEsol": 0.91, "rev-vdW-DF2": 0.79, "HSE06+D3(BJ)": 0.57}, "binding of the last atom, against a lone adatom": {"r²SCAN+rVV10": 1.48, "PBEsol": 1.83, "rev-vdW-DF2": 1.57, "HSE06+D3(BJ)": 1.14}, "energy per atom over the bulk metal": {"r²SCAN+rVV10": 2.79, "PBEsol": 3.05, "rev-vdW-DF2": 2.78}, "binding per atom, against free atoms": {"r²SCAN+rVV10": 2.06, "PBEsol": 2.41, "rev-vdW-DF2": 2.1, "HSE06+D3(BJ)": 1.67}}, "agreement_on_the_sign": {"heaped less flat, for the whole cluster (positive if flat is lower)": "all 4 methods agree", "binding per atom, against lone adatoms": "all 4 methods agree"}, "structures_in_r²SCAN+rVV10": {"surface_cell_ang": [[12.58, 0.0], [-6.29, 10.89]], "flat": {"shape": "a line", "raised_atoms": 0, "distances_between_neighbours_ang": [2.23], "each_atom's_nearest_in_the_slab_ang": ["O 2.01", "O 1.97"], "heights_over_the_clean_slab's_highest_atom_but_H_ang": [1.96, 1.92], "largest_move_of_a_slab_atom_but_H_ang": 0.16, "bader_charge_e": 0.01, "atoms'_Hirshfeld_moments_muB": [1.1, 1.0], "moment_of_the_cell_muB": 2.0, "highest_filled_and_lowest_empty_level_on_the_mesh_from_the_vacuum_eV": [-3.3, -2.41], "binding_within_the_cluster_lifted_off_and_frozen_eV": 2.0, "binding_of_that_frozen_cluster_to_the_slab_eV": 1.64, "distance_to_its_periodic_image_ang": 10.6, "atoms_from_its_middle_ang": ["Ni -0.90 0.66 0.02", "Ni 0.90 -0.66 -0.02"], "nearest_slab_atoms_ang": ["O 1.08 -1.05 -1.95", "O -0.86 0.96 -1.97", "H 1.99 1.13 -1.10", "H -0.10 1.58 -2.03", "H 1.49 -1.94 -2.01", "H -3.18 0.50 -1.09", "H -2.26 2.73 -1.08", "H -1.33 -1.82 -1.05", "O 1.92 1.40 -2.03", "H 0.67 -3.37 -1.54", "Al -0.49 -0.63 -2.88", "O -1.61 -1.72 -1.97", "O -3.42 0.50 -2.03", "O 3.60 -0.61 -1.97"]}, "heaped": {"shape": "a line", "raised_atoms": 1, "distances_between_neighbours_ang": [2.11], "each_atom's_nearest_in_the_slab_ang": ["O 2.06, O 2.08, O 2.09, H 2.15, H 2.27", "H 2.76, H 3.11"], "heights_over_the_clean_slab's_highest_atom_but_H_ang": [1.17, 3.16], "largest_move_of_a_slab_atom_but_H_ang": 0.11, "bader_charge_e": -0.01, "atoms'_Hirshfeld_moments_muB": [1.0, 1.1], "moment_of_the_cell_muB": 2.0, "highest_filled_and_lowest_empty_level_on_the_mesh_from_the_vacuum_eV": [-3.0, -1.77], "binding_within_the_cluster_lifted_off_and_frozen_eV": 2.14, "binding_of_that_frozen_cluster_to_the_slab_eV": 1.97, "distance_to_its_periodic_image_ang": 12.1, "atoms_from_its_middle_ang": ["Ni 0.32 0.12 -1.00", "Ni -0.32 -0.12 1.00"], "nearest_slab_atoms_ang": ["O -0.97 -0.96 -2.19", "O 1.98 -0.43 -2.12", "O 0.10 1.85 -2.15", "H -1.36 -1.19 -1.33", "H 0.12 2.36 -1.33", "H 2.48 -0.78 -1.37", "H -2.14 0.92 -1.30", "H 1.06 -2.50 -1.31", "O -2.54 1.11 -2.16", "O 1.00 -2.86 -2.20", "O 2.66 2.24 -2.19"]}}, "states_in_HSE06+D3(BJ)": {"flat": {"moment_of_the_cell_muB": 2.0, "highest_filled_and_lowest_empty_level_on_the_mesh_from_the_vacuum_eV": [-4.04, -1.98]}, "heaped": {"moment_of_the_cell_muB": 2.0, "highest_filled_and_lowest_empty_level_on_the_mesh_from_the_vacuum_eV": [-3.78, -1.27]}, "clean slab": {"band_edges_from_the_vacuum_on_a_3x3_mesh_through_Gamma_eV": [-6.32, -0.63]}, "D3's_part_of_heaped_less_flat_which_can_jump_with_coordination_eV": 0.06}, "lone_adatom": {"binding_against_the_free_atom_eV": {"r²SCAN+rVV10": 1.32, "PBEsol": 1.49, "rev-vdW-DF2": 1.31, "HSE06+D3(BJ)": 1.1}, "in_r²SCAN+rVV10": {"each_atom's_nearest_in_the_slab_ang": ["H 2.01, O 2.07, O 2.12"], "heights_over_the_clean_slab's_highest_atom_but_H_ang": [1.65], "largest_move_of_a_slab_atom_but_H_ang": 0.16, "bader_charge_e": 0.04, "atoms'_Hirshfeld_moments_muB": [1.8], "moment_of_the_cell_muB": 2.0, "highest_filled_and_lowest_empty_level_on_the_mesh_from_the_vacuum_eV": [-3.5, -1.85]}}, "free_atom's_unpaired_electrons": {"r²SCAN+rVV10": 2.0, "PBEsol": 2.0, "rev-vdW-DF2": 2.0, "HSE06+D3(BJ)": 2.0}, "bulk_metal_cohesive_energy_eV": {"r²SCAN+rVV10": 4.85, "PBEsol": 5.46, "rev-vdW-DF2": 4.88}, "clean_slab_in_r²SCAN+rVV10": {"band_edges_from_the_vacuum_on_a_3x3_mesh_through_Gamma_eV": [-5.57, -0.57]}, "notes_on_the_results": {"doubts": ["Under the lone adatom, a slab atom over 4.5 Å away moved by 1.6 Å, so its energy may include a change of the surface itself.", "Under the flat cluster, a slab atom over 4.5 Å away moved by 1.1 Å, so its energy may include a change of the surface itself.", "The lone adatom is only metastable. A separate search found one that stretches or opens a bond of the surface, and is more strongly bound by 1.22 eV in r²SCAN+rVV10 (48% of its binding), 0.75 eV in PBEsol (34% of its binding) and 0.66 eV in rev-vdW-DF2 (34% of its binding).", "The program questioned the state or energy of the free atom in rev-vdW-DF2 (unconfirmed_state)."]}, "run_times": ["relaxations with a learned potential, and not DFT, 6 runs (155 to 156 atoms): 1 to 13 s each on one shared H100.", "search for a cluster's structures on the learned potential PET-MAD-S v1.6.0, 2 runs (155 to 156 atoms): 358 to 776 s each on 8 vCPUs (Intel Xeon).", "search for a cluster's structures on the learned potential PET-OMat-S v1.0.0, 2 runs (155 to 156 atoms): 662 to 1,100 s each on 8 vCPUs (AMD EPYC, Intel Xeon).", "r²SCAN+rVV10 points of a first look at a cluster, in the DFT code, 13 runs (155 to 156 atoms): 99 to 702 s each on 8 vCPUs (AMD EPYC, AMD EPYC 9755, Intel Xeon).", "r²SCAN+rVV10 points of a first look at a cluster (first steps chosen on PET-MAD-S v1.6.0, corrected to them), in the DFT code, 6 runs (155 to 156 atoms): 117 to 520 s each on 8 vCPUs (AMD EPYC, AMD EPYC 9755, Intel Xeon).", "r²SCAN+rVV10 points of a first look at a cluster (first steps chosen on PET-OMat-S v1.0.0, corrected to them), in the DFT code, 6 runs (155 to 156 atoms): 172 to 635 s each on 8 vCPUs (AMD EPYC, Intel Xeon).", "r²SCAN+rVV10 points that relax a cluster (first steps chosen on PET-MAD-S v1.6.0, corrected to them), in the DFT code, 3 runs (156 atoms): 233 to 1,288 s each on 8 vCPUs (AMD EPYC, Intel Xeon).", "r²SCAN+rVV10 points that relax a cluster, in the DFT code, 9 runs (155 to 156 atoms): 102 to 606 s each on 8 vCPUs (AMD EPYC, AMD EPYC 9755, Intel Xeon).", "r²SCAN+rVV10 points that relax a cluster, with the search for lower states (first steps chosen on PET-MAD-S v1.6.0, corrected to them), in the DFT code, 2 runs (156 atoms): 1,157 to 1,241 s each on 16 vCPUs (Intel Xeon).", "r²SCAN+rVV10 points that relax a cluster, with the search for lower states, in the DFT code, 3 runs (155 to 156 atoms): 651 to 1,248 s each on 16 vCPUs (AMD EPYC, AMD EPYC 9755).", "search for a cluster's structures at the lone adatom's depth, on the learned potential PET-MAD-S v1.6.0 (156 atoms): 264 s on 16 vCPUs (AMD EPYC).", "search for a cluster's structures at the lone adatom's depth, on the learned potential PET-OMat-S v1.0.0 (156 atoms): 251 s on 16 vCPUs (AMD EPYC).", "r²SCAN+rVV10 points of a first look at a cluster (first steps chosen on PET-MAD-S v1.6.0, corrected to them), in the DFT code, 4 runs (156 atoms): 26 to 40 s each on one H100.", "r²SCAN+rVV10 points of a first look at a cluster (first steps chosen on PET-OMat-S v1.0.0, corrected to them), in the DFT code, 4 runs (156 atoms): 21 to 37 s each on one H100.", "r²SCAN+rVV10 points that relax a cluster (first steps chosen on PET-MAD-S v1.6.0, corrected to them), in the DFT code, 2 runs (156 atoms): 45 to 46 s each on one H100.", "PBEsol points that relax a cluster, with the search for lower states (first steps chosen on PET-MAD-S v1.6.0, corrected to them), in the DFT code, 2 runs (156 atoms): 472 to 605 s each on 16 vCPUs (Intel Xeon, Intel Xeon 6975P-C).", "rev-vdW-DF2 points that relax a cluster, with the search for lower states (first steps chosen on PET-MAD-S v1.6.0, corrected to them), in the DFT code, 2 runs (156 atoms): 502 to 639 s each on 16 vCPUs (AMD EPYC 9755, Intel Xeon).", "HSE06+D3(BJ) single point of a cluster on its slab, with the search for lower states, in the DFT code, 3 runs (155 to 156 atoms): 2,582 to 2,607 s each on 32 vCPUs (AMD EPYC 9755, Intel Xeon).", "r²SCAN+rVV10 single points of a cluster lifted off its slab, with the search for lower states, in the DFT code, 2 runs (2 atoms): 351 to 2,249 s each on 8 vCPUs (AMD EPYC 9755).", "r²SCAN+rVV10 relaxation of a clean slab (154 atoms): 156 s on 16 vCPUs (AMD EPYC).", "test of whether clusters break a slab's bonds, on the learned potential PET-MAD-S v1.6.0 (158 atoms): 294 s on 4 vCPUs (Intel Xeon).", "test of whether clusters break a slab's bonds, on the learned potential PET-OMat-S v1.0.0 (158 atoms): 292 s on 4 vCPUs (Intel Xeon).", "drawing of a cluster's random starts, 14 runs (155 to 160 atoms): 1 to 3 s each on 4 vCPUs (AMD EPYC, Intel Xeon).", "PBEsol relaxation of a clean slab, 2 runs (154 atoms): 37 to 89 s each on 16 vCPUs (AMD EPYC).", "PBEsol points that relax a cluster, with the search for lower states, in the DFT code (155 atoms): 1,489 s on 16 vCPUs (AMD EPYC 9755).", "rev-vdW-DF2 relaxation of a clean slab, 2 runs (154 atoms): 47 to 117 s each on 16 vCPUs (AMD EPYC).", "rev-vdW-DF2 points that relax a cluster, with the search for lower states, in the DFT code (155 atoms): 673 s on 16 vCPUs (AMD EPYC).", "r²SCAN+rVV10 points that relax a cluster, with the search for lower states, in the DFT code (155 atoms): 30 s on one H100.", "PBEsol points that relax a cluster, with the search for lower states, in the DFT code (155 atoms): 27 s on one H100.", "rev-vdW-DF2 points that relax a cluster, with the search for lower states, in the DFT code (155 atoms): 91 s on one H100.", "HSE06+D3(BJ) single point of a cluster on its slab, with the search for lower states, in the DFT code (155 atoms): 71 s on one H100.", "r²SCAN+rVV10 single point of a clean slab, with the search for lower states, in the DFT code (154 atoms): 119 s on 16 vCPUs (AMD EPYC).", "r²SCAN+rVV10 states of a free atom in the DFT code (1 atoms): 123 s on 8 vCPUs (AMD EPYC).", "r²SCAN+rVV10 relaxation of a bulk metal in the DFT code (1 atoms): 11 s on 8 vCPUs (AMD EPYC).", "r²SCAN+rVV10 single point of a clean slab, for its band edges, in the DFT code (154 atoms): 10 s on one H200.", "PBEsol single point of a clean slab, with the search for lower states, in the DFT code (154 atoms): 77 s on 16 vCPUs (AMD EPYC).", "PBEsol states of a free atom in the DFT code (1 atoms): 27 s on 8 vCPUs (AMD EPYC).", "PBEsol relaxation of a bulk metal in the DFT code (1 atoms): 9 s on 8 vCPUs (AMD EPYC).", "rev-vdW-DF2 single point of a clean slab, with the search for lower states, in the DFT code (154 atoms): 87 s on 16 vCPUs (AMD EPYC).", "rev-vdW-DF2 states of a free atom in the DFT code (1 atoms): 324 s on 8 vCPUs (AMD EPYC).", "rev-vdW-DF2 relaxation of a bulk metal in the DFT code (1 atoms): 10 s on 8 vCPUs (AMD EPYC).", "HSE06+D3(BJ) single point of a clean slab, with the search for lower states, in the DFT code (154 atoms): 43 s on one H200.", "HSE06+D3(BJ) states of a free atom in the DFT code (1 atoms): 253 s on 8 vCPUs (AMD EPYC).", "HSE06+D3(BJ) single point of a clean slab, for its band edges, in the DFT code (154 atoms): 13 s on one H100."]}